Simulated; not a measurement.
{"series": "On NiCl₂(10-14), one Ni atom takes one SMe₂ after another", "what_changes": "their number", "about": "These values are gathered from the members' own records, and the series may have further members that aren't given here. A pair of members is compared in the methods that have both. The methods disagree on it if two put it in opposite orders, each by more than any stated margin, and it's otherwise too close to tell if one is within that margin. Signs are counted likewise. A percentage is null where the mean size is within the margin. Agreement between methods doesn't show that they're right.", "quantities": [{"quantity": "the energy to take up the last ligand, in eV", "methods_and_checks": ["A model of a step in thermal atomic layer etching. Materials and reagents are varied systematically, so this pair needn't be a known or workable etch. Each value is the energy of its equation's right side less the left, so a large positive one is a very unfavourable step. What isn't in square brackets is a gas. Each gas is the one written molecule, though some would condense or form dimers, as those of Al and Ga do strongly. Plane-wave PAW DFT, with no zero-point terms. Learned potentials proposed the structures, r²SCAN+rVV10 converged them, and any other method is a single point on those. RPBE has no dispersion term, so can put a state that dispersion binds, as it does a large adsorbed molecule, far too high. This sort of step hasn't been checked against measurements on surfaces. With two or more ligands on the atom, one search alone can miss a far lower form. "], "members": [{"member": "1", "note": "[surface] + SMe₂ → [Ni with 1 SMe₂]. SMe₂ is dimethyl sulfide.", "r²SCAN+rVV10": -1.2, "HSE06-D3(BJ)": -1.12, "rev-vdW-DF2": -1.15, "RPBE": -0.39, "ωB97M-V": -1.13}, {"member": "2", "note": "[Ni with 1 SMe₂] + SMe₂ → [Ni with 2 SMe₂]. With 2 SMe₂, a form with a ligand on a neighbouring atom may lie lower. With 2 SMe₂, 1 of the surface's own Cl has gone to a new site, and that state's energy includes this, on which the methods can differ much. SMe₂ is dimethyl sulfide.", "r²SCAN+rVV10": -0.64, "HSE06-D3(BJ)": -0.56, "rev-vdW-DF2": -0.65, "RPBE": 0.24, "ωB97M-V": -0.49}], "agreement": {"margin": 0.03, "all methods but RPBE": {"on_each_member's_sign": {"agree": 2, "disagree": 0}, "on_each_pair's_order": {"agree": 1, "disagree": 0}}, "all methods": {"on_each_member's_sign": {"agree": 1, "disagree": 1}, "on_each_pair's_order": {"agree": 1, "disagree": 0}}, "HSE06-D3(BJ) against r²SCAN+rVV10": {"on_each_member's_sign": {"agree": 2, "disagree": 0}, "on_each_pair's_order": {"agree": 1, "disagree": 0}, "mean_difference": 0.08, "mean_absolute_difference_as_percent_of_the_mean_size": 8.7, "mean_absolute_difference_in_changes_between_members_as_percent_of_their_mean_size": 0.0}, "rev-vdW-DF2 against r²SCAN+rVV10": {"on_each_member's_sign": {"agree": 2, "disagree": 0}, "on_each_pair's_order": {"agree": 1, "disagree": 0}, "mean_difference": 0.02, "mean_absolute_difference_as_percent_of_the_mean_size": 3.3, "mean_absolute_difference_in_changes_between_members_as_percent_of_their_mean_size": 10.7}, "ωB97M-V against r²SCAN+rVV10": {"on_each_member's_sign": {"agree": 2, "disagree": 0}, "on_each_pair's_order": {"agree": 1, "disagree": 0}, "mean_difference": 0.11, "mean_absolute_difference_as_percent_of_the_mean_size": 12.0, "mean_absolute_difference_in_changes_between_members_as_percent_of_their_mean_size": 14.3}, "RPBE against r²SCAN+rVV10": {"on_each_member's_sign": {"agree": 1, "disagree": 1}, "on_each_pair's_order": {"agree": 1, "disagree": 0}, "mean_difference": 0.845, "mean_absolute_difference_as_percent_of_the_mean_size": 91.8, "mean_absolute_difference_in_changes_between_members_as_percent_of_their_mean_size": 12.5}}}, {"quantity": "the energy for the atom to leave with its ligands, in eV", "methods_and_checks": ["A model of a step in thermal atomic layer etching. Materials and reagents are varied systematically, so this pair needn't be a known or workable etch. Each value is the energy of its equation's right side less the left, so a large positive one is a very unfavourable step. What isn't in square brackets is a gas. Each gas is the one written molecule, though some would condense or form dimers, as those of Al and Ga do strongly. Plane-wave PAW DFT, with no zero-point terms. Learned potentials proposed the structures, r²SCAN+rVV10 converged them, and any other method is a single point on those. RPBE has no dispersion term, so can put a state that dispersion binds, as it does a large adsorbed molecule, far too high. This sort of step hasn't been checked against measurements on surfaces. With two or more ligands on the atom, one search alone can miss a far lower form. "], "members": [{"member": "1", "note": "[Ni with 1 SMe₂] → [vacancy] + NiCl₂(SMe₂).", "r²SCAN+rVV10": 3.35, "HSE06-D3(BJ)": 3.25, "rev-vdW-DF2": 2.82, "RPBE": 1.02, "ωB97M-V": 3.47}, {"member": "2", "note": "[Ni with 2 SMe₂] → [vacancy] + NiCl₂(SMe₂)₂. With 2 SMe₂, a form with a ligand on a neighbouring atom may lie lower. With 2 SMe₂, 1 of the surface's own Cl has gone to a new site, and that state's energy includes this, on which the methods can differ much. In r²SCAN+rVV10 another spin of NiCl₂(SMe₂)₂ lies within 0.3 eV, which the other methods didn't calculate and may prefer.", "r²SCAN+rVV10": 2.87, "HSE06-D3(BJ)": 2.78, "rev-vdW-DF2": 2.53, "RPBE": 0.27, "ωB97M-V": 2.97}], "agreement": {"margin": 0.03, "all methods but RPBE": {"on_each_member's_sign": {"agree": 2, "disagree": 0}, "on_each_pair's_order": {"agree": 1, "disagree": 0}}, "all methods": {"on_each_member's_sign": {"agree": 2, "disagree": 0}, "on_each_pair's_order": {"agree": 1, "disagree": 0}}, "HSE06-D3(BJ) against r²SCAN+rVV10": {"on_each_member's_sign": {"agree": 2, "disagree": 0}, "on_each_pair's_order": {"agree": 1, "disagree": 0}, "mean_difference": -0.095, "mean_absolute_difference_as_percent_of_the_mean_size": 3.1, "mean_absolute_difference_in_changes_between_members_as_percent_of_their_mean_size": 2.1}, "rev-vdW-DF2 against r²SCAN+rVV10": {"on_each_member's_sign": {"agree": 2, "disagree": 0}, "on_each_pair's_order": {"agree": 1, "disagree": 0}, "mean_difference": -0.435, "mean_absolute_difference_as_percent_of_the_mean_size": 14.0, "mean_absolute_difference_in_changes_between_members_as_percent_of_their_mean_size": 39.6}, "ωB97M-V against r²SCAN+rVV10": {"on_each_member's_sign": {"agree": 2, "disagree": 0}, "on_each_pair's_order": {"agree": 1, "disagree": 0}, "mean_difference": 0.11, "mean_absolute_difference_as_percent_of_the_mean_size": 3.5, "mean_absolute_difference_in_changes_between_members_as_percent_of_their_mean_size": 4.2}, "RPBE against r²SCAN+rVV10": {"on_each_member's_sign": {"agree": 2, "disagree": 0}, "on_each_pair's_order": {"agree": 1, "disagree": 0}, "mean_difference": -2.46, "mean_absolute_difference_as_percent_of_the_mean_size": 79.3, "mean_absolute_difference_in_changes_between_members_as_percent_of_their_mean_size": 56.2}}}, {"quantity": "the energy of the whole removal from this site, in eV", "methods_and_checks": ["A model of a step in thermal atomic layer etching. Materials and reagents are varied systematically, so this pair needn't be a known or workable etch. Each value is the energy of its equation's right side less the left, so a large positive one is a very unfavourable step. What isn't in square brackets is a gas. Each gas is the one written molecule, though some would condense or form dimers, as those of Al and Ga do strongly. Plane-wave PAW DFT, with no zero-point terms. Learned potentials proposed the structures, r²SCAN+rVV10 converged them, and any other method is a single point on those. RPBE has no dispersion term, so can put a state that dispersion binds, as it does a large adsorbed molecule, far too high. This sort of step hasn't been checked against measurements on surfaces. With two or more ligands on the atom, one search alone can miss a far lower form. "], "members": [{"member": "1", "note": "[surface] + SMe₂ → [vacancy] + NiCl₂(SMe₂).", "r²SCAN+rVV10": 2.15, "HSE06-D3(BJ)": 2.13, "rev-vdW-DF2": 1.68, "RPBE": 0.64, "ωB97M-V": 2.34}, {"member": "2", "note": "[surface] + 2 SMe₂ → [vacancy] + NiCl₂(SMe₂)₂. In r²SCAN+rVV10 another spin of NiCl₂(SMe₂)₂ lies within 0.3 eV, which the other methods didn't calculate and may prefer.", "r²SCAN+rVV10": 1.03, "HSE06-D3(BJ)": 1.1, "rev-vdW-DF2": 0.74, "RPBE": 0.12, "ωB97M-V": 1.35}], "agreement": {"margin": 0.03, "all methods but RPBE": {"on_each_member's_sign": {"agree": 2, "disagree": 0}, "on_each_pair's_order": {"agree": 1, "disagree": 0}}, "all methods": {"on_each_member's_sign": {"agree": 2, "disagree": 0}, "on_each_pair's_order": {"agree": 1, "disagree": 0}}, "HSE06-D3(BJ) against r²SCAN+rVV10": {"on_each_member's_sign": {"agree": 2, "disagree": 0}, "on_each_pair's_order": {"agree": 1, "disagree": 0}, "mean_difference": 0.025, "mean_absolute_difference_as_percent_of_the_mean_size": 2.8, "mean_absolute_difference_in_changes_between_members_as_percent_of_their_mean_size": 8.0}, "rev-vdW-DF2 against r²SCAN+rVV10": {"on_each_member's_sign": {"agree": 2, "disagree": 0}, "on_each_pair's_order": {"agree": 1, "disagree": 0}, "mean_difference": -0.38, "mean_absolute_difference_as_percent_of_the_mean_size": 23.9, "mean_absolute_difference_in_changes_between_members_as_percent_of_their_mean_size": 16.1}, "ωB97M-V against r²SCAN+rVV10": {"on_each_member's_sign": {"agree": 2, "disagree": 0}, "on_each_pair's_order": {"agree": 1, "disagree": 0}, "mean_difference": 0.255, "mean_absolute_difference_as_percent_of_the_mean_size": 16.0, "mean_absolute_difference_in_changes_between_members_as_percent_of_their_mean_size": 11.6}, "RPBE against r²SCAN+rVV10": {"on_each_member's_sign": {"agree": 2, "disagree": 0}, "on_each_pair's_order": {"agree": 1, "disagree": 0}, "mean_difference": -1.21, "mean_absolute_difference_as_percent_of_the_mean_size": 76.1, "mean_absolute_difference_in_changes_between_members_as_percent_of_their_mean_size": 53.6}}}, {"quantity": "the energy of the whole removal from the bulk crystal, in eV", "methods_and_checks": ["A model of a step in thermal atomic layer etching. Materials and reagents are varied systematically, so this pair needn't be a known or workable etch. Each value is the energy of its equation's right side less the left, so a large positive one is a very unfavourable step. What isn't in square brackets is a gas. Each gas is the one written molecule, though some would condense or form dimers, as those of Al and Ga do strongly. Plane-wave PAW DFT, with no zero-point terms. Learned potentials proposed the structures, r²SCAN+rVV10 converged them, and any other method is a single point on those. RPBE has no dispersion term, so can put a state that dispersion binds, as it does a large adsorbed molecule, far too high. This sort of step hasn't been checked against measurements on surfaces. With two or more ligands on the atom, one search alone can miss a far lower form. "], "members": [{"member": "1", "note": "[Ni's share of the crystal] + SMe₂ → NiCl₂(SMe₂).", "r²SCAN+rVV10": 1.34, "HSE06-D3(BJ)": 1.39, "rev-vdW-DF2": 0.96, "RPBE": 0.14, "ωB97M-V": 1.49}, {"member": "2", "note": "[Ni's share of the crystal] + 2 SMe₂ → NiCl₂(SMe₂)₂. In r²SCAN+rVV10 another spin of NiCl₂(SMe₂)₂ lies within 0.3 eV, which the other methods didn't calculate and may prefer.", "r²SCAN+rVV10": 0.22, "HSE06-D3(BJ)": 0.36, "rev-vdW-DF2": 0.02, "RPBE": -0.38, "ωB97M-V": 0.51}], "agreement": {"margin": 0.03, "all methods but RPBE": {"on_each_member's_sign": {"agree": 1, "disagree": 0, "too_close_to_tell": 1}, "on_each_pair's_order": {"agree": 1, "disagree": 0}}, "all methods": {"on_each_member's_sign": {"agree": 1, "disagree": 1}, "on_each_pair's_order": {"agree": 1, "disagree": 0}}, "HSE06-D3(BJ) against r²SCAN+rVV10": {"on_each_member's_sign": {"agree": 2, "disagree": 0}, "on_each_pair's_order": {"agree": 1, "disagree": 0}, "mean_difference": 0.095, "mean_absolute_difference_as_percent_of_the_mean_size": 12.2, "mean_absolute_difference_in_changes_between_members_as_percent_of_their_mean_size": 8.0}, "rev-vdW-DF2 against r²SCAN+rVV10": {"on_each_member's_sign": {"agree": 1, "disagree": 0, "too_close_to_tell": 1}, "on_each_pair's_order": {"agree": 1, "disagree": 0}, "mean_difference": -0.29, "mean_absolute_difference_as_percent_of_the_mean_size": 37.2, "mean_absolute_difference_in_changes_between_members_as_percent_of_their_mean_size": 16.1}, "ωB97M-V against r²SCAN+rVV10": {"on_each_member's_sign": {"agree": 2, "disagree": 0}, "on_each_pair's_order": {"agree": 1, "disagree": 0}, "mean_difference": 0.22, "mean_absolute_difference_as_percent_of_the_mean_size": 28.2, "mean_absolute_difference_in_changes_between_members_as_percent_of_their_mean_size": 12.5}, "RPBE against r²SCAN+rVV10": {"on_each_member's_sign": {"agree": 1, "disagree": 1}, "on_each_pair's_order": {"agree": 1, "disagree": 0}, "mean_difference": -0.9, "mean_absolute_difference_as_percent_of_the_mean_size": 115.4, "mean_absolute_difference_in_changes_between_members_as_percent_of_their_mean_size": 53.6}}}]}